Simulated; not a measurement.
{"property": "local vibrational modes of a defect", "host": "α-quartz SiO₂", "formula": "SiO2", "defect": "an interstitial O", "symbol": "O_i", "charge": "0", "space_group_of_the_host": "P3_221", "series": ["Local modes of an interstitial atom in α-quartz SiO₂", "Local modes of O_i in α-quartz SiO₂, by charge", "Local modes of O_i(0) across hosts"], "method": "Every value is calculated by DFT, and not measured, in the plane-wave PAW program VASP 6.6.1, and is in the meta-GGA r²SCAN unless it's under another method's name. The cell has 72 sites, on the lattice of r²SCAN in our DFT code, with one mean-value k-point, a cutoff of 500 eV and the PAW files O_GW_new and Si. Each run began with a rough one in PBEsol. The form and spin that it starts from were the lowest at this charge in HSE06, in a search of many sites, shapes and spins in our DFT code, on an earlier build, in which this charge is stable for some Fermi levels. That leaves out states whose carrier spreads into the host's bands. Such a search misses a lower form in about 4% of cases. r²SCAN relaxed that start, and moved the light atom (O#1) by ±0.02 Å along three axes. The other force constants began as the perfect supercell's in r²SCAN, with guessed springs for new bonds. Those that a local mode needs were then calculated, by further moves along it, until at least 95% of it lay along calculated moves. That analysis is by our own code. To compare methods, the screened hybrid HSE06 and the GGAs PBEsol and RPBE were each set to relax the defect in that cell, and to move it there along the highest of those modes, up to three (only the highest of a degenerate set), allowing for a small change in their shape. All keep that one lattice. Each method's own would change its values. There is no dispersion term, spin–orbit coupling, temperature or zero-point expansion of the lattice.", "lab_check": "For modes of heavier atoms, r²SCAN passed a check against 45 measured lines in semiconductors, with none in an oxide. It found no mode for one. Its harmonic values of the rest were 2.0% off on average and 9% at worst, and its changes between defects in one host were 8% off, with the right sign in 269 of the 270 that were over 3%. HSE06 was about 2% off, and PBEsol and RPBE 3 to 4% too low. Over both H and heavier atoms, 45 isotope shifts were 4.6% off. Most of the measured lines were read in abstracts, reviews and tables, and no mode in a gap of the host's bands was among them.", "known_error": "In 95 defects in oxides, nitrides and other crystals with wide gaps, a cell of about twice this size changed local modes by 0.5% on average and 2.6% at most, but for one that relaxed otherwise. A 2×2×2 k-mesh changed those of about 120 defects by 0.2% on average and 3% at most. Harder PAW files at 950 eV changed 115 defects' modes by 0.5% on average and 7% at most. Moving every atom changed three defects' by at most 0.2%. A mode near a band's edge can count as local in one cell and not in another, and one can be missed if it's weakly localised, above all in a gap, or if it lies mostly on a displaced neighbour. Under 1,000 cm⁻¹ HSE06's values, which come from its forces, are now and then rough. ", "definitions": "A local mode here lies outside the perfect crystal's phonon bands (over 1% above their top, or in a gap and 2.5% clear of them), and has at least 30% of its kinetic energy on the light atoms and their neighbours. The defect's other atoms may have modes of their own, which are given apart, and only where they were calculated and lie over 2% above the bands. The point group is that of the atoms within about 3 Å of the defect, to 0.05 Å. Modes that it makes degenerate are given as one, at their mean, since the cell's shape and its k-points can split them, and can lower the point group too. Wavenumbers are harmonic unless they're called anharmonic, and are for each element's commonest isotope. Whether a mode shows in infrared absorption or Raman scattering isn't calculated. A light atom's force constants and own wavenumbers are with every other atom held, along its three principal axes, and aren't lines of a spectrum. Its quartiles are those of the wavenumbers among which its kinetic energy along that axis is shared once all atoms move. Inside the host's bands these are rough, since they rest mostly on the perfect crystal's force constants, and are no sharp lines. A small v is a vacancy.", "structure_in_r²SCAN": {"shape": "One O lies 0.82 Å from a 2-fold site of O, with 1 O at 1.48 Å and 1 Si at 1.65 Å. Of the host's other atoms, these have drawn apart: O–Si from 1.62 to 2.35 Å.", "point_group": "C1", "atoms_Å": {"O#1": "0.000 0.000 0.000", "O#2": "0.836 0.284 -1.182", "Si#3": "0.392 1.357 0.858", "Si#4": "1.690 -1.102 -1.429"}, "largest_force_left_eV/Å": 0.004}, "electrons_in_r²SCAN": {"net_spin_μB": 0, "least_gap_within_one_spin_at_the_k_point_eV": 5.49, "energies_of_other_net_spins_above_it_unrelaxed_eV": {"2 μB": 4.23}}, "top_of_the_host's_phonon_bands_in_r²SCAN": "1226 cm⁻¹, from the force constants of a perfect cell of 144 sites. Those lack the long-range field of the longest longitudinal optical waves, which may lie higher, or in a gap. Without that field a gap among the optical bands can also close, and a mode in it then isn't listed.", "local_modes": [{"r²SCAN_wavenumber_cm⁻¹": 1007, "degeneracy": 1, "lies": "in the gap between the host's phonon bands, from 861 to 1062 cm⁻¹", "shares_of_its_kinetic_energy": {"O#2": 0.47, "O#1": 0.31, "Si#4": 0.09, "Si#3": 0.04}, "moves_for_a_longest_of_1": {"O#1": "-0.28 0.25 0.72", "O#2": "0.65 -0.42 -0.63", "Si#3": "-0.05 -0.19 -0.10", "Si#4": "-0.16 0.26 0.10"}, "changes_of_bonds_with_those_moves": {"O#1–O#2": 1.48, "O#1–Si#3": -0.73}, "direction_of_O#1's_move": "28° from the c axis", "isotopes_in_r²SCAN": [{"change": "¹⁸O in place of ¹⁶O at O#1", "wavenumber_cm⁻¹": 991, "shift_cm⁻¹": -16.4}, {"change": "¹⁸O in place of ¹⁶O at O#2", "wavenumber_cm⁻¹": 982, "shift_cm⁻¹": -25.6}], "by_method_cm⁻¹": {"r²SCAN": 1007, "HSE06": 1076, "PBEsol": 983, "RPBE": 953}, "methods'_range_as_%_of_their_mean": 12.2}, {"r²SCAN_wavenumber_cm⁻¹": 891, "degeneracy": 1, "lies": "in the gap between the host's phonon bands, from 861 to 1062 cm⁻¹, but so near them that the longest longitudinal optical waves, which the cell lacks, may reach it", "motion": "It mainly stretches Si#3–O#1.", "shares_of_its_kinetic_energy": {"O#1": 0.36, "Si#3": 0.32, "O#2": 0.1, "Si#4": 0.06}, "moves_for_a_longest_of_1": {"O#1": "-0.36 -0.87 -0.34", "O#2": "0.33 -0.33 -0.24", "Si#3": "0.26 0.60 0.29", "Si#4": "-0.05 0.29 0.01"}, "changes_of_bonds_with_those_moves": {"O#1–O#2": 0.4, "O#1–Si#3": 1.68}, "direction_of_O#1's_move": "70° from the c axis", "isotopes_in_r²SCAN": [{"change": "¹⁸O in place of ¹⁶O at O#1", "no_value": "It then mixes with other modes, or no longer counts as local."}, {"change": "³⁰Si in place of ²⁸Si at Si#3", "no_value": "It then mixes with other modes, or no longer counts as local."}], "by_method_cm⁻¹": {"r²SCAN": 891, "HSE06": 902, "PBEsol": 874, "RPBE": 865}, "methods'_range_as_%_of_their_mean": 4.2}], "light_atoms_in_r²SCAN": [{"atom": "O#1", "neighbours_Å": {"O#2": 1.476, "Si#3": 1.653}, "angle_between_them_°": 97, "principal_axes": [{"axis": "-0.14 0.58 0.80", "force_constant_eV/Å²": 34.6, "own_wavenumber_cm⁻¹": 766, "quartiles_cm⁻¹": [370, 820, 1010]}, {"axis": "0.65 0.66 -0.36", "force_constant_eV/Å²": 23.6, "own_wavenumber_cm⁻¹": 634, "quartiles_cm⁻¹": [180, 620, 840]}, {"axis": "0.74 -0.47 0.48", "force_constant_eV/Å²": 4.18, "own_wavenumber_cm⁻¹": 267, "quartiles_cm⁻¹": [190, 250, 310]}]}], "bonds_by_method_Å": {"O#1–O#2": {"r²SCAN": 1.476, "HSE06": 1.441, "PBEsol": 1.472, "RPBE": 1.494}}, "host_crystal": {"primitive_cell_Å": ["4.9192 0.0000 0.0000", "-2.4596 4.2602 0.0000", "0.0000 0.0000 5.4160"], "supercell_matrices": {"72 sites": [[-1, -2, -1], [1, 2, -1], [2, 0, -1]]}}, "run_times": ["r²SCAN relaxation, force constants and local modes, in VASP, in the small cell (73 atoms): 2,151 s on 16 vCPUs (Intel Xeon).", "HSE06 relaxation and displacements, in VASP, in the small cell (73 atoms): 2,358 s on 16 vCPUs (Intel Xeon).", "PBEsol relaxation and displacements, in VASP, in the small cell (73 atoms): 402 s on 16 vCPUs (Intel Xeon).", "RPBE relaxation and displacements, in VASP, in the small cell (73 atoms): 355 s on 16 vCPUs (Intel Xeon).", "r²SCAN single point at another spin, in VASP, in the small cell (73 atoms): 108 s on 16 vCPUs (AMD EPYC)."]}